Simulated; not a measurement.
{"series": "Thermal ALD on Ir(211) with SiH4", "what_changes": "the metal's precursor", "about": "These values are gathered from the members' own records, and the series may have further members that aren't given here. A pair of members is compared in the methods that have both. The methods disagree on it if two put it in opposite orders, each by more than any stated margin, and it's otherwise too close to tell if one is within that margin. Signs are counted likewise. A percentage is null where the mean size is within the margin. Agreement between methods doesn't show that they're right.", "quantities": [{"quantity": "the lowest temperature at which one dose of the precursor by itself leaves a C atom a nm² in broken ligands, in K", "methods_and_checks": ["Our own mean-field simulations of thermal ALD on one face of the film, every 25 °C from 50 to 650 °C, with rate constants from plane-wave DFT: rev-vdW-DF2's structures and vibrations, and each functional's single points. Doses are 10 Pa of the precursor for 2 s and 100 Pa of each co-reactant for 10 s. optB88-vdW is close kin to rev-vdW-DF2, and RPBE has no dispersion, which can give a molecule a false barrier to landing. The model has only the film's own surface and buries free carbon only where a quantity says so, so it can miss the decomposition that ends a real window. It assumes that by-products never return, so that an uphill cycle can run, that a dose of Si or B limits itself, and that just one layer of a compound film can react in a cycle, and mixes freely. It also assumes that H and a co-reactant's own species don't crowd the precursor's, though in DFT's layers they do. Many windows rest on that, so a note gives rev-vdW-DF2's value with shared crowding where it differs. Each cycle has its own list of steps, whose choice can change a carbon-bearing precursor's growth hundreds of times, and decide whether there is any. A full layer can jam, since a step's products need their whole size in it, which can give a false lack of growth. Growth can be very sensitive to those sizes: making one residue 7% smaller cut one cycle's a hundredfold, and giving fragments that differ only in H their own sizes, in place of one, moved some onsets by over 200 K, in several functionals alike. Growth counts as the film's where it's near its composition, the precursor doesn't go on depositing with its residues, and no one foreign solid stays favoured, with over one atom a nm² of its foreign elements on the face, through all the doses (in unlimited growth, the precursor's) of the last cycle, or of most of the last ones where they swing. One usually is after some dose, so a real film may be impure. Growth doesn't count as self-limited where a longer dose of the precursor, or of a co-reactant with Al or Zn, was found to raise the deposit steeply, to several layers. All four functionals put every checked deposition from a halide, a carbonyl or RuO4 too far uphill, by about half of its enthalpy's mean size, so a lack of growth, or etching, may be false even where they agree. This model missed our pass mark against published processes (70% of each outcome right, and temperatures within 50 K, better than guessing their median and 75% in order). So did an earlier version, whose cases guided its changes. It ran at its own doses, on flat faces, and is fitted to no case, but wasn't built blind to any. Growth counted, self-limited or not, at any temperature that the paper tried, unless one foreign solid stayed favoured. The figures are rev-vdW-DF2's. Its new cases are too few for a pass. Of 6 processes that grew the metal, it grew it in 3, but all of those are just old cases with one more dose. In 6 that grew an oxide or a nitride, it grew no metal, but nothing else either. For 7 precursors, its temperatures of decomposition were a mean 219 K from the published ones (42% of the absolute temperature; +162 K with its sign), or 120 K (23%; +40 K) if their carbon can become graphite, against 85 K for guessing their median. Many of the published ones are only upper bounds, and one is disputed. On the old cases, which are no test of the changes, it grew the metal in 19 of the 24 that did (RPBE in 4, and rev-vdW-DF2 in 2 if every adsorbate crowds every other), and wrongly in 3 of the 11 that didn't. It was off by 78 K (16%; +58 K) in 18 lowest reported temperatures of growth, against 47 K for guessing, and by 267 K (50%; +255 K) in 8 of decomposition, or 126 K (24%; +37 K) with graphite, against 86 K. Temperatures outside 50 to 650 °C count as those ends, and without graphite 9 of the 15 precursors didn't decompose below 650 °C. Most of the processes that grew the metal burn the ligands of Ru, Rh or Ir, and none confirms the model's growth from a chloride, or of a silicide or an aluminide. The model also missed our pass mark on published processes for Co, Cu, Ni, Pt, W and four nitrides, with no silicide or aluminide among them. They were listed beforehand, but the model was then changed after runs on closely related cycles, and a few weren't calculated. In rev-vdW-DF2 it grew the metal in 13 of 15 that did (7 if every adsorbate crowds every other, and 4 in RPBE), though two of those were only a Cu precursor's own decomposition. The count stayed at 13 until more of nitrogen's steps were added, which made it 14, but that came after these results had been seen, so the gain is no test. It grew the metal in just 2 of 12 more that had been set aside as poorer tests. It grew a conducting nitride in 2 of 10 that did, and only from 450 °C. Of 28 that gave an oxide, another nitride or nothing, it wrongly grew the conductor in 11 (4 with that crowding), and nothing in 14. With O₂ or O₃ as the only co-reactant, all 12 processes of Co, Cu, Ni and W really gave oxides, but it gave the metal in 7. It was off by a mean 122 K (23% of the absolute temperature; +89 K with its sign) in 11 lowest reported temperatures of growth, most of all on the nitrides, against 79 K for guessing their median. In 11 temperatures of decomposition, many only bounds and none on Cu or Ni, it was off by 264 K (51%; +264 K), or 135 K (26%; +84 K) with graphite, against 66 K. Those figures count as 650 °C the 2 that didn't grow below that, and the 7 that didn't decompose (1 with graphite)."], "members": [{"member": "Ir(C2H4)2(acac)", "note": "Perhaps lower in rev-vdW-DF2, r²SCAN+rVV10, optB88-vdW and RPBE. In the model all sites are alike, and each fragment and top has the best place that was found, so on this face every site can act as the step's edge, and the terraces have no paths of their own. The precursor's carbon has no sink in the model's main runs, so any that stays shuts the face, and limits the growth by assumption. A lack of deposition by the precursor alone, or a window's upper end, is therefore no sign that it's stable. In the other limit, if its carbon can also become graphite with no barrier, which may be too easy, the precursor alone first goes on depositing at 200 °C in rev-vdW-DF2. Only bare C atoms and chains become graphite, so any other fragments can jam the face, and delay that by over 100 K.", "rev-vdW-DF2": 323.0, "r²SCAN+rVV10": 323.0, "optB88-vdW": 323.0, "RPBE": 323.0}, {"member": "Ir(acac)(CO)2", "note": "Perhaps lower in rev-vdW-DF2, r²SCAN+rVV10, optB88-vdW and RPBE. In the model all sites are alike, and each fragment and top has the best place that was found, so on this face every site can act as the step's edge, and the terraces have no paths of their own. As the precursor lands, a ligand already lets go of much of its hold on the metal, so its binding includes that, and its first barriers aren't those of the whole molecule. Whether a search finds such a form is partly chance, and can make similar precursors' binding differ by over 2 eV. The precursor's carbon has no sink in the model's main runs, so any that stays shuts the face, and limits the growth by assumption. A lack of deposition by the precursor alone, or a window's upper end, is therefore no sign that it's stable. In the other limit, if its carbon can also become graphite with no barrier, which may be too easy, the precursor alone first goes on depositing at 200 °C in rev-vdW-DF2. Only bare C atoms and chains become graphite, so any other fragments can jam the face, and delay that by over 100 K.", "rev-vdW-DF2": 323.0, "r²SCAN+rVV10": 323.0, "optB88-vdW": 323.0, "RPBE": 323.0}, {"member": "Ir(acac)3", "note": "None up to 923 K in RPBE. Perhaps lower in rev-vdW-DF2, r²SCAN+rVV10 and optB88-vdW. In the model all sites are alike, and each fragment and top has the best place that was found, so on this face every site can act as the step's edge, and the terraces have no paths of their own. The precursor's carbon has no sink in the model's main runs, so any that stays shuts the face, and limits the growth by assumption. A lack of deposition by the precursor alone, or a window's upper end, is therefore no sign that it's stable. In the other limit, if its carbon can also become graphite with no barrier, which may be too easy, the precursor alone first goes on depositing at 250 °C in rev-vdW-DF2. Only bare C atoms and chains become graphite, so any other fragments can jam the face, and delay that by over 100 K.", "rev-vdW-DF2": 323.0, "r²SCAN+rVV10": 323.0, "optB88-vdW": 323.0}, {"member": "Ir(hfac)(CO)2", "note": "Perhaps lower in rev-vdW-DF2, r²SCAN+rVV10, optB88-vdW and RPBE. In the model all sites are alike, and each fragment and top has the best place that was found, so on this face every site can act as the step's edge, and the terraces have no paths of their own. As the precursor lands, a ligand already lets go of much of its hold on the metal, so its binding includes that, and its first barriers aren't those of the whole molecule. Whether a search finds such a form is partly chance, and can make similar precursors' binding differ by over 2 eV. The precursor's carbon has no sink in the model's main runs, so any that stays shuts the face, and limits the growth by assumption. A lack of deposition by the precursor alone, or a window's upper end, is therefore no sign that it's stable. In the other limit, if its carbon can also become graphite with no barrier, which may be too easy, the precursor alone still stops up to 650 °C in rev-vdW-DF2. Other residues, or fragments that don't reach bare C, can still shut the face, so that is no sign of stability either.", "rev-vdW-DF2": 323.0, "r²SCAN+rVV10": 323.0, "optB88-vdW": 323.0, "RPBE": 323.0}], "agreement": {"margin": 25.0, "all methods but RPBE": {"on_each_member's_sign": {"agree": 4, "disagree": 0}, "on_each_pair's_order": {"agree": 0, "disagree": 0, "too_close_to_tell": 6}}, "all methods": {"on_each_member's_sign": {"agree": 4, "disagree": 0}, "on_each_pair's_order": {"agree": 0, "disagree": 0, "too_close_to_tell": 6}}, "r²SCAN+rVV10 against rev-vdW-DF2": {"on_each_member's_sign": {"agree": 4, "disagree": 0}, "on_each_pair's_order": {"agree": 0, "disagree": 0, "too_close_to_tell": 6}, "mean_difference": 0.0, "mean_absolute_difference_as_percent_of_the_mean_size": 0.0, "mean_absolute_difference_in_changes_between_members_as_percent_of_their_mean_size": null}, "optB88-vdW against rev-vdW-DF2": {"on_each_member's_sign": {"agree": 4, "disagree": 0}, "on_each_pair's_order": {"agree": 0, "disagree": 0, "too_close_to_tell": 6}, "mean_difference": 0.0, "mean_absolute_difference_as_percent_of_the_mean_size": 0.0, "mean_absolute_difference_in_changes_between_members_as_percent_of_their_mean_size": null}, "RPBE against rev-vdW-DF2": {"on_each_member's_sign": {"agree": 3, "disagree": 0}, "on_each_pair's_order": {"agree": 0, "disagree": 0, "too_close_to_tell": 3}, "mean_difference": 0.0, "mean_absolute_difference_as_percent_of_the_mean_size": 0.0, "mean_absolute_difference_in_changes_between_members_as_percent_of_their_mean_size": null}}}, {"quantity": "the lowest temperature at which the precursor by itself goes on depositing if its carbon can also become graphite with no barrier, in K", "methods_and_checks": ["Our own mean-field simulations of thermal ALD on one face of the film, every 25 °C from 50 to 650 °C, with rate constants from plane-wave DFT: rev-vdW-DF2's structures and vibrations, and each functional's single points. Doses are 10 Pa of the precursor for 2 s and 100 Pa of each co-reactant for 10 s. optB88-vdW is close kin to rev-vdW-DF2, and RPBE has no dispersion, which can give a molecule a false barrier to landing. The model has only the film's own surface and buries free carbon only where a quantity says so, so it can miss the decomposition that ends a real window. It assumes that by-products never return, so that an uphill cycle can run, that a dose of Si or B limits itself, and that just one layer of a compound film can react in a cycle, and mixes freely. It also assumes that H and a co-reactant's own species don't crowd the precursor's, though in DFT's layers they do. Many windows rest on that, so a note gives rev-vdW-DF2's value with shared crowding where it differs. Each cycle has its own list of steps, whose choice can change a carbon-bearing precursor's growth hundreds of times, and decide whether there is any. A full layer can jam, since a step's products need their whole size in it, which can give a false lack of growth. Growth can be very sensitive to those sizes: making one residue 7% smaller cut one cycle's a hundredfold, and giving fragments that differ only in H their own sizes, in place of one, moved some onsets by over 200 K, in several functionals alike. Growth counts as the film's where it's near its composition, the precursor doesn't go on depositing with its residues, and no one foreign solid stays favoured, with over one atom a nm² of its foreign elements on the face, through all the doses (in unlimited growth, the precursor's) of the last cycle, or of most of the last ones where they swing. One usually is after some dose, so a real film may be impure. Growth doesn't count as self-limited where a longer dose of the precursor, or of a co-reactant with Al or Zn, was found to raise the deposit steeply, to several layers. All four functionals put every checked deposition from a halide, a carbonyl or RuO4 too far uphill, by about half of its enthalpy's mean size, so a lack of growth, or etching, may be false even where they agree. This model missed our pass mark against published processes (70% of each outcome right, and temperatures within 50 K, better than guessing their median and 75% in order). So did an earlier version, whose cases guided its changes. It ran at its own doses, on flat faces, and is fitted to no case, but wasn't built blind to any. Growth counted, self-limited or not, at any temperature that the paper tried, unless one foreign solid stayed favoured. The figures are rev-vdW-DF2's. Its new cases are too few for a pass. Of 6 processes that grew the metal, it grew it in 3, but all of those are just old cases with one more dose. In 6 that grew an oxide or a nitride, it grew no metal, but nothing else either. For 7 precursors, its temperatures of decomposition were a mean 219 K from the published ones (42% of the absolute temperature; +162 K with its sign), or 120 K (23%; +40 K) if their carbon can become graphite, against 85 K for guessing their median. Many of the published ones are only upper bounds, and one is disputed. On the old cases, which are no test of the changes, it grew the metal in 19 of the 24 that did (RPBE in 4, and rev-vdW-DF2 in 2 if every adsorbate crowds every other), and wrongly in 3 of the 11 that didn't. It was off by 78 K (16%; +58 K) in 18 lowest reported temperatures of growth, against 47 K for guessing, and by 267 K (50%; +255 K) in 8 of decomposition, or 126 K (24%; +37 K) with graphite, against 86 K. Temperatures outside 50 to 650 °C count as those ends, and without graphite 9 of the 15 precursors didn't decompose below 650 °C. Most of the processes that grew the metal burn the ligands of Ru, Rh or Ir, and none confirms the model's growth from a chloride, or of a silicide or an aluminide. The model also missed our pass mark on published processes for Co, Cu, Ni, Pt, W and four nitrides, with no silicide or aluminide among them. They were listed beforehand, but the model was then changed after runs on closely related cycles, and a few weren't calculated. In rev-vdW-DF2 it grew the metal in 13 of 15 that did (7 if every adsorbate crowds every other, and 4 in RPBE), though two of those were only a Cu precursor's own decomposition. The count stayed at 13 until more of nitrogen's steps were added, which made it 14, but that came after these results had been seen, so the gain is no test. It grew the metal in just 2 of 12 more that had been set aside as poorer tests. It grew a conducting nitride in 2 of 10 that did, and only from 450 °C. Of 28 that gave an oxide, another nitride or nothing, it wrongly grew the conductor in 11 (4 with that crowding), and nothing in 14. With O₂ or O₃ as the only co-reactant, all 12 processes of Co, Cu, Ni and W really gave oxides, but it gave the metal in 7. It was off by a mean 122 K (23% of the absolute temperature; +89 K with its sign) in 11 lowest reported temperatures of growth, most of all on the nitrides, against 79 K for guessing their median. In 11 temperatures of decomposition, many only bounds and none on Cu or Ni, it was off by 264 K (51%; +264 K), or 135 K (26%; +84 K) with graphite, against 66 K. Those figures count as 650 °C the 2 that didn't grow below that, and the 7 that didn't decompose (1 with graphite)."], "members": [{"member": "Ir(C2H4)2(acac)", "note": "In the model all sites are alike, and each fragment and top has the best place that was found, so on this face every site can act as the step's edge, and the terraces have no paths of their own. The precursor's carbon has no sink in the model's main runs, so any that stays shuts the face, and limits the growth by assumption. A lack of deposition by the precursor alone, or a window's upper end, is therefore no sign that it's stable. In the other limit, if its carbon can also become graphite with no barrier, which may be too easy, the precursor alone first goes on depositing at 200 °C in rev-vdW-DF2. Only bare C atoms and chains become graphite, so any other fragments can jam the face, and delay that by over 100 K.", "rev-vdW-DF2": 473.0, "r²SCAN+rVV10": 498.0, "optB88-vdW": 498.0, "RPBE": 573.0}, {"member": "Ir(acac)(CO)2", "note": "In the model all sites are alike, and each fragment and top has the best place that was found, so on this face every site can act as the step's edge, and the terraces have no paths of their own. As the precursor lands, a ligand already lets go of much of its hold on the metal, so its binding includes that, and its first barriers aren't those of the whole molecule. Whether a search finds such a form is partly chance, and can make similar precursors' binding differ by over 2 eV. The precursor's carbon has no sink in the model's main runs, so any that stays shuts the face, and limits the growth by assumption. A lack of deposition by the precursor alone, or a window's upper end, is therefore no sign that it's stable. In the other limit, if its carbon can also become graphite with no barrier, which may be too easy, the precursor alone first goes on depositing at 200 °C in rev-vdW-DF2. Only bare C atoms and chains become graphite, so any other fragments can jam the face, and delay that by over 100 K.", "rev-vdW-DF2": 473.0, "r²SCAN+rVV10": 498.0, "optB88-vdW": 498.0, "RPBE": 448.0}, {"member": "Ir(acac)3", "note": "No temperature can be given in RPBE. In the model all sites are alike, and each fragment and top has the best place that was found, so on this face every site can act as the step's edge, and the terraces have no paths of their own. The precursor's carbon has no sink in the model's main runs, so any that stays shuts the face, and limits the growth by assumption. A lack of deposition by the precursor alone, or a window's upper end, is therefore no sign that it's stable. In the other limit, if its carbon can also become graphite with no barrier, which may be too easy, the precursor alone first goes on depositing at 250 °C in rev-vdW-DF2. Only bare C atoms and chains become graphite, so any other fragments can jam the face, and delay that by over 100 K.", "rev-vdW-DF2": 523.0, "r²SCAN+rVV10": 548.0, "optB88-vdW": 498.0}, {"member": "Ir(hfac)(CO)2", "note": "No temperature can be given in rev-vdW-DF2, optB88-vdW and RPBE. In the model all sites are alike, and each fragment and top has the best place that was found, so on this face every site can act as the step's edge, and the terraces have no paths of their own. As the precursor lands, a ligand already lets go of much of its hold on the metal, so its binding includes that, and its first barriers aren't those of the whole molecule. Whether a search finds such a form is partly chance, and can make similar precursors' binding differ by over 2 eV. The precursor's carbon has no sink in the model's main runs, so any that stays shuts the face, and limits the growth by assumption. A lack of deposition by the precursor alone, or a window's upper end, is therefore no sign that it's stable. In the other limit, if its carbon can also become graphite with no barrier, which may be too easy, the precursor alone still stops up to 650 °C in rev-vdW-DF2. Other residues, or fragments that don't reach bare C, can still shut the face, so that is no sign of stability either.", "r²SCAN+rVV10": 923.0}], "agreement": {"margin": 25.0, "all methods but RPBE": {"on_each_member's_sign": {"agree": 3, "disagree": 0}, "on_each_pair's_order": {"agree": 0, "disagree": 0, "too_close_to_tell": 3}}, "all methods": {"on_each_member's_sign": {"agree": 3, "disagree": 0}, "on_each_pair's_order": {"agree": 0, "disagree": 0, "too_close_to_tell": 3}}, "rev-vdW-DF2 against r²SCAN+rVV10": {"on_each_member's_sign": {"agree": 3, "disagree": 0}, "on_each_pair's_order": {"agree": 2, "disagree": 0, "too_close_to_tell": 1}, "mean_difference": -25.0, "mean_absolute_difference_as_percent_of_the_mean_size": 4.9, "mean_absolute_difference_in_changes_between_members_as_percent_of_their_mean_size": 0.0}, "optB88-vdW against r²SCAN+rVV10": {"on_each_member's_sign": {"agree": 3, "disagree": 0}, "on_each_pair's_order": {"agree": 0, "disagree": 0, "too_close_to_tell": 3}, "mean_difference": -16.7, "mean_absolute_difference_as_percent_of_the_mean_size": 3.2, "mean_absolute_difference_in_changes_between_members_as_percent_of_their_mean_size": 100.0}, "RPBE against r²SCAN+rVV10": {"on_each_member's_sign": {"agree": 2, "disagree": 0}, "on_each_pair's_order": {"agree": 0, "disagree": 0, "too_close_to_tell": 1}, "mean_difference": 12.5, "mean_absolute_difference_as_percent_of_the_mean_size": 12.6, "mean_absolute_difference_in_changes_between_members_as_percent_of_their_mean_size": null}}}, {"quantity": "the width of the film's window of self-limited growth up to 400 °C, in K (25 for each temperature in it)", "methods_and_checks": ["Our own mean-field simulations of thermal ALD on one face of the film, every 25 °C from 50 to 650 °C, with rate constants from plane-wave DFT: rev-vdW-DF2's structures and vibrations, and each functional's single points. Doses are 10 Pa of the precursor for 2 s and 100 Pa of each co-reactant for 10 s. optB88-vdW is close kin to rev-vdW-DF2, and RPBE has no dispersion, which can give a molecule a false barrier to landing. The model has only the film's own surface and buries free carbon only where a quantity says so, so it can miss the decomposition that ends a real window. It assumes that by-products never return, so that an uphill cycle can run, that a dose of Si or B limits itself, and that just one layer of a compound film can react in a cycle, and mixes freely. It also assumes that H and a co-reactant's own species don't crowd the precursor's, though in DFT's layers they do. Many windows rest on that, so a note gives rev-vdW-DF2's value with shared crowding where it differs. Each cycle has its own list of steps, whose choice can change a carbon-bearing precursor's growth hundreds of times, and decide whether there is any. A full layer can jam, since a step's products need their whole size in it, which can give a false lack of growth. Growth can be very sensitive to those sizes: making one residue 7% smaller cut one cycle's a hundredfold, and giving fragments that differ only in H their own sizes, in place of one, moved some onsets by over 200 K, in several functionals alike. Growth counts as the film's where it's near its composition, the precursor doesn't go on depositing with its residues, and no one foreign solid stays favoured, with over one atom a nm² of its foreign elements on the face, through all the doses (in unlimited growth, the precursor's) of the last cycle, or of most of the last ones where they swing. One usually is after some dose, so a real film may be impure. Growth doesn't count as self-limited where a longer dose of the precursor, or of a co-reactant with Al or Zn, was found to raise the deposit steeply, to several layers. All four functionals put every checked deposition from a halide, a carbonyl or RuO4 too far uphill, by about half of its enthalpy's mean size, so a lack of growth, or etching, may be false even where they agree. This model missed our pass mark against published processes (70% of each outcome right, and temperatures within 50 K, better than guessing their median and 75% in order). So did an earlier version, whose cases guided its changes. It ran at its own doses, on flat faces, and is fitted to no case, but wasn't built blind to any. Growth counted, self-limited or not, at any temperature that the paper tried, unless one foreign solid stayed favoured. The figures are rev-vdW-DF2's. Its new cases are too few for a pass. Of 6 processes that grew the metal, it grew it in 3, but all of those are just old cases with one more dose. In 6 that grew an oxide or a nitride, it grew no metal, but nothing else either. For 7 precursors, its temperatures of decomposition were a mean 219 K from the published ones (42% of the absolute temperature; +162 K with its sign), or 120 K (23%; +40 K) if their carbon can become graphite, against 85 K for guessing their median. Many of the published ones are only upper bounds, and one is disputed. On the old cases, which are no test of the changes, it grew the metal in 19 of the 24 that did (RPBE in 4, and rev-vdW-DF2 in 2 if every adsorbate crowds every other), and wrongly in 3 of the 11 that didn't. It was off by 78 K (16%; +58 K) in 18 lowest reported temperatures of growth, against 47 K for guessing, and by 267 K (50%; +255 K) in 8 of decomposition, or 126 K (24%; +37 K) with graphite, against 86 K. Temperatures outside 50 to 650 °C count as those ends, and without graphite 9 of the 15 precursors didn't decompose below 650 °C. Most of the processes that grew the metal burn the ligands of Ru, Rh or Ir, and none confirms the model's growth from a chloride, or of a silicide or an aluminide. The model also missed our pass mark on published processes for Co, Cu, Ni, Pt, W and four nitrides, with no silicide or aluminide among them. They were listed beforehand, but the model was then changed after runs on closely related cycles, and a few weren't calculated. In rev-vdW-DF2 it grew the metal in 13 of 15 that did (7 if every adsorbate crowds every other, and 4 in RPBE), though two of those were only a Cu precursor's own decomposition. The count stayed at 13 until more of nitrogen's steps were added, which made it 14, but that came after these results had been seen, so the gain is no test. It grew the metal in just 2 of 12 more that had been set aside as poorer tests. It grew a conducting nitride in 2 of 10 that did, and only from 450 °C. Of 28 that gave an oxide, another nitride or nothing, it wrongly grew the conductor in 11 (4 with that crowding), and nothing in 14. With O₂ or O₃ as the only co-reactant, all 12 processes of Co, Cu, Ni and W really gave oxides, but it gave the metal in 7. It was off by a mean 122 K (23% of the absolute temperature; +89 K with its sign) in 11 lowest reported temperatures of growth, most of all on the nitrides, against 79 K for guessing their median. In 11 temperatures of decomposition, many only bounds and none on Cu or Ni, it was off by 264 K (51%; +264 K), or 135 K (26%; +84 K) with graphite, against 66 K. Those figures count as 650 °C the 2 that didn't grow below that, and the 7 that didn't decompose (1 with graphite)."], "members": [{"member": "Ir(C2H4)2(acac)", "note": "In the model all sites are alike, and each fragment and top has the best place that was found, so on this face every site can act as the step's edge, and the terraces have no paths of their own. The precursor's carbon has no sink in the model's main runs, so any that stays shuts the face, and limits the growth by assumption. A lack of deposition by the precursor alone, or a window's upper end, is therefore no sign that it's stable. In the other limit, if its carbon can also become graphite with no barrier, which may be too easy, the precursor alone first goes on depositing at 200 °C in rev-vdW-DF2. Only bare C atoms and chains become graphite, so any other fragments can jam the face, and delay that by over 100 K.", "rev-vdW-DF2": 0.0, "r²SCAN+rVV10": 0.0, "optB88-vdW": 0.0, "RPBE": 0.0}, {"member": "Ir(acac)(CO)2", "note": "In the model all sites are alike, and each fragment and top has the best place that was found, so on this face every site can act as the step's edge, and the terraces have no paths of their own. As the precursor lands, a ligand already lets go of much of its hold on the metal, so its binding includes that, and its first barriers aren't those of the whole molecule. Whether a search finds such a form is partly chance, and can make similar precursors' binding differ by over 2 eV. The precursor's carbon has no sink in the model's main runs, so any that stays shuts the face, and limits the growth by assumption. A lack of deposition by the precursor alone, or a window's upper end, is therefore no sign that it's stable. In the other limit, if its carbon can also become graphite with no barrier, which may be too easy, the precursor alone first goes on depositing at 200 °C in rev-vdW-DF2. Only bare C atoms and chains become graphite, so any other fragments can jam the face, and delay that by over 100 K.", "rev-vdW-DF2": 0.0, "r²SCAN+rVV10": 0.0, "optB88-vdW": 0.0, "RPBE": 0.0}, {"member": "Ir(acac)3", "note": "In the model all sites are alike, and each fragment and top has the best place that was found, so on this face every site can act as the step's edge, and the terraces have no paths of their own. The precursor's carbon has no sink in the model's main runs, so any that stays shuts the face, and limits the growth by assumption. A lack of deposition by the precursor alone, or a window's upper end, is therefore no sign that it's stable. In the other limit, if its carbon can also become graphite with no barrier, which may be too easy, the precursor alone first goes on depositing at 250 °C in rev-vdW-DF2. Only bare C atoms and chains become graphite, so any other fragments can jam the face, and delay that by over 100 K.", "rev-vdW-DF2": 0.0, "r²SCAN+rVV10": 0.0, "optB88-vdW": 0.0, "RPBE": 0.0}, {"member": "Ir(hfac)(CO)2", "note": "In the model all sites are alike, and each fragment and top has the best place that was found, so on this face every site can act as the step's edge, and the terraces have no paths of their own. As the precursor lands, a ligand already lets go of much of its hold on the metal, so its binding includes that, and its first barriers aren't those of the whole molecule. Whether a search finds such a form is partly chance, and can make similar precursors' binding differ by over 2 eV. The precursor's carbon has no sink in the model's main runs, so any that stays shuts the face, and limits the growth by assumption. A lack of deposition by the precursor alone, or a window's upper end, is therefore no sign that it's stable. In the other limit, if its carbon can also become graphite with no barrier, which may be too easy, the precursor alone still stops up to 650 °C in rev-vdW-DF2. Other residues, or fragments that don't reach bare C, can still shut the face, so that is no sign of stability either.", "rev-vdW-DF2": 0.0, "r²SCAN+rVV10": 0.0, "optB88-vdW": 0.0, "RPBE": 0.0}, {"member": "IrF6", "note": "With shared crowding, 0 K. At 125 °C rev-vdW-DF2 favours solid Ir4Si5 after SiH4, by 1.00 eV an atom. The model keeps such atoms on top, for another dose to remove, so a real film may be less pure, or that solid. In the model all sites are alike, and each fragment and top has the best place that was found, so on this face every site can act as the step's edge, and the terraces have no paths of their own. IrF4 leaves as fast as its vapour pressure in the model allows at 50 to 75 °C in r²SCAN+rVV10; 50 °C in optB88-vdW. That rate is an upper bound, and the pressure can be several powers of ten off, so any etching, onset or end of growth there is unsure.", "rev-vdW-DF2": 150.0, "r²SCAN+rVV10": 350.0, "optB88-vdW": 175.0, "RPBE": 0.0}], "agreement": {"margin": 25.0, "all methods but RPBE": {"on_each_member's_sign": {"agree": 1, "disagree": 0, "too_close_to_tell": 4}, "on_each_pair's_order": {"agree": 4, "disagree": 0, "too_close_to_tell": 6}}, "all methods": {"on_each_member's_sign": {"agree": 0, "disagree": 0, "too_close_to_tell": 5}, "on_each_pair's_order": {"agree": 0, "disagree": 0, "too_close_to_tell": 10}}, "r²SCAN+rVV10 against rev-vdW-DF2": {"on_each_member's_sign": {"agree": 1, "disagree": 0, "too_close_to_tell": 4}, "on_each_pair's_order": {"agree": 4, "disagree": 0, "too_close_to_tell": 6}, "mean_difference": 40.0, "mean_absolute_difference_as_percent_of_the_mean_size": 133.3, "mean_absolute_difference_in_changes_between_members_as_percent_of_their_mean_size": 133.3}, "optB88-vdW against rev-vdW-DF2": {"on_each_member's_sign": {"agree": 1, "disagree": 0, "too_close_to_tell": 4}, "on_each_pair's_order": {"agree": 4, "disagree": 0, "too_close_to_tell": 6}, "mean_difference": 5.0, "mean_absolute_difference_as_percent_of_the_mean_size": 16.7, "mean_absolute_difference_in_changes_between_members_as_percent_of_their_mean_size": 16.7}, "RPBE against rev-vdW-DF2": {"on_each_member's_sign": {"agree": 0, "disagree": 0, "too_close_to_tell": 5}, "on_each_pair's_order": {"agree": 0, "disagree": 0, "too_close_to_tell": 10}, "mean_difference": -30.0, "mean_absolute_difference_as_percent_of_the_mean_size": 100.0, "mean_absolute_difference_in_changes_between_members_as_percent_of_their_mean_size": 100.0}}}]}